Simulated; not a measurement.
{"material": "P2/c ScNbO₄(110) on F-43m InAs(110)", "family": "junctions of semiconductors and insulators", "design": {"substrate": "InAs", "film": "ScNbO4", "fit": 1}, "method": "One abrupt interface between two stoichiometric slabs in vacuum, at 0 K, with the film strained to the substrate. Each crystal was relaxed beforehand in r²SCAN+rVV10 in VASP. The learned potential PET-MAD ranked its faces and endings, and with D3 chose the arrangement, and but for a ferromagnet set the film's thinning and inner displacements and each slab's far face, which DFT holds as they are. r²SCAN+rVV10 in our DFT code (PAW, 480 eV, dipole correction) relaxed up to 6 Å on each side of the interface, and the same atoms of each slab alone, for up to three pairs of endings. The values are those of the pair with the highest work of separation less what its two cuts cost in the potential. Band edges are those of the unstrained bulk crystals in HSE06, plus any spin–orbit shift from r²SCAN in VASP, lined up by the atoms' potentials in each slab's middle, and followed to the interface along any field there.", "check_against_measurements": {"summary": "The valence offsets were compared with published measurements on 103 pairs, whatever face was measured, and the conduction offsets on 40, many of them derived from measured gaps. They were 0.91 and 0.93 eV off (root mean square). Half of the valence offsets were within 0.38 eV, but 19 missed by over 1 eV, and the worst by 3.9 eV. Sorted afterwards, those with a face that is said to be made neutral by a partly filled plane, or with a warning of a field, did no better than predicting no change, and those with a gap of over 6 eV were about 1.2 eV off. The work and the dipole are unchecked. About a fifth of the library was added after this comparison: most of its magnets, ordered alloys and semimetals, every crystal of over 24 atoms, and those with Pr, Nd or a noble gas.", "properties": {"valence offset": {"bar": "missed, with a mean error in a change of 0.92 eV, against a bar of 0.35 and 1.76 for predicting no change", "least_change_taken_as_resolved": "0.95 eV"}, "conduction offset": {"bar": "missed, with a mean error in a change of 0.70 eV, against a bar of 0.35 and 1.42 for predicting no change", "least_change_taken_as_resolved": "0.95 eV"}}}, "warnings": ["Nothing tests whether the two crystals would react, or whether this interface could be grown. Other faces, endings or oxygen contents can give very different values."], "caution": "Some of these results are doubtful; see the notes after them.", "substrate": {"formula": "InAs", "space_group": "F-43m", "lattice_lengths_A": [6.088, 6.088, 6.088], "face": "(110)", "cells_in_the_ending": 1, "outer_planes_before_relaxing": "InAs, InAs at 2.2 Å", "hse06_gap_eV": 0.29, "spin_orbit_coupling_included": true, "bare_ionisation_energy_eV": 5.13, "bare_electron_affinity_eV": 4.84}, "film": {"formula": "ScNbO4", "space_group": "P2/c", "lattice_lengths_A": [4.818, 5.673, 5.089], "face": "(110)", "cells_in_the_ending": 1, "outer_planes_before_relaxing": "ScNbO₂, O₂ at 0.8 Å, O₂ at 2.0 Å, ScNbO₂ at 2.7 Å", "hse06_gap_eV": 5.14, "spin_orbit_coupling_included": true, "bare_ionisation_energy_eV": 8.06, "bare_electron_affinity_eV": 2.92}, "fit": "2 cells of ScNbO₄(110) on 3 of InAs(110), with [1-10] along [1-1-2], in 78.6 Å² and 186 atoms; the film is strained by +3.7% and +0.1% in the plane and −1.7% along its normal", "values": {"valence_offset_eV": -3.45, "conduction_offset_eV": 1.39, "work_of_separation_J_per_m2": 0.48, "shortest_distance_across_A": 2.11, "interface_dipole_eV": -0.52, "alignment": "straddling (type I), with the lower conduction edge in InAs and the higher valence edge in InAs"}, "standard_errors": {}, "definitions": {"valence_offset_eV": "The film's valence edge less the substrate's.", "conduction_offset_eV": "The film's conduction edge less the substrate's.", "work_of_separation_J_per_m2": "The energy to part the interface into two relaxed slabs, with the film still strained.", "shortest_distance_across_A": "The shortest distance between an atom of the substrate and one of the film.", "interface_dipole_eV": "How far joining raises the film's levels against the substrate's, from where a common vacuum level puts them."}, "search": ["the learned potential PET-MAD, with D3's dispersion, relaxed 32 placings, and has a work of separation of 0.48 J/m² for this one", "InAs ends, before relaxing and in one cell of its face, in InAs, InAs at 2.2 Å", "ScNbO₄ ends, before relaxing and in one cell of its face, in ScNbO₂, O₂ at 0.8 Å, O₂ at 2.0 Å, ScNbO₂ at 2.7 Å"], "other_endings": [], "bonding": "shortest distance across 2.11 Å (O–In, the film's atom first); contacts within 1.17 times their covalent radii and 0.7 Å of both atoms' shortest: O–In 2.5 per nm² at 2.11–2.28 Å, Sc–As 1.3 per nm² at 2.82 Å, Nb–As 1.3 per nm² at 2.89 Å", "structure": {"cell_A": [[4.305, 6.088, 0.0], [-8.609, 6.088, 0.0], [0.0, 0.0, 56.0]], "symbols": "In As In As In As In As In As In As In As In As In As In As In As In As In As In As In As In As In As In As In As In As In As In As In As In As In As In As In As In As In As In As In As In As In As O O Sc Nb O O O O Nb Sc O O O O Sc Nb O O O O Nb Sc O O O O Sc Nb O O O O Nb Sc O O O O Sc Nb O O O O Nb Sc O O O O Sc Nb O O O O Nb Sc O O O O Sc Nb O O O O Nb Sc O O O O Sc Nb O O O O Nb Sc O O O O Sc Nb O O O O Nb Sc O O O O Sc Nb O O O O Nb Sc O O O O Sc Nb O O O O Nb Sc O O", "substrate_atoms": 66, "positions_from_the_learned_potential_A": [[-4.3, 6.52, 7.87], [-2.15, 7.81, 7.14], [-2.14, 9.12, 9.45], [-4.3, 10.64, 9.57], [-4.3, 6.11, 11.72], [-2.15, 7.64, 11.66], [-2.15, 9.13, 13.84], [-4.3, 10.65, 13.84], [-4.3, 6.09, 15.99], [-2.15, 7.61, 15.99], [-2.15, 9.13, 18.14], [-4.3, 4.57, 18.14], [-4.3, 6.09, 20.3], [-2.15, 7.61, 20.3], [-2.15, 9.13, 22.45], [-4.3, 10.65, 22.45], [-4.29, 6.08, 24.6], [-2.16, 7.63, 24.6], [-2.16, 9.14, 26.77], [-4.32, 10.63, 26.69], [-4.35, 6.41, 28.63], [-2.11, 7.66, 28.88], [0.0, 0.43, 7.87], [-6.45, 7.81, 7.14], [-6.45, 9.12, 9.45], [0.01, 4.55, 9.57], [0.0, 0.02, 11.72], [-6.45, 7.64, 11.66], [-6.46, 9.13, 13.84], [0.0, 4.57, 13.84], [-4.3, 12.18, 15.99], [-6.46, 7.61, 15.99], [2.15, 3.04, 18.14], [-4.3, 10.65, 18.14], [0.0, 0.0, 20.3], [-6.46, 7.61, 20.3], [2.15, 3.04, 22.45], [0.0, 4.57, 22.45], [-0.02, 0.03, 24.56], [-6.44, 7.6, 24.58], [-6.46, 9.08, 26.77], [0.01, 4.51, 26.63], [0.03, 0.4, 28.42], [-6.48, 7.85, 29.07], [0.0, 6.52, 7.87], [-2.15, 1.72, 7.14], [-2.14, 3.03, 9.45], [-4.3, 4.55, 9.57], [0.0, 6.11, 11.72], [-2.15, 1.55, 11.66], [-2.15, 3.04, 13.84], [-4.3, 4.57, 13.84], [-0.0, 6.09, 15.99], [2.15, 7.61, 15.99], [-2.15, 3.04, 18.14], [-0.0, 4.57, 18.14], [0.0, 6.09, 20.3], [2.15, 7.61, 20.3], [-2.15, 3.04, 22.45], [-4.3, 4.57, 22.45], [-0.0, 6.12, 24.56], [-2.16, 1.56, 24.65], [-2.17, 3.07, 26.86], [-4.33, 4.56, 26.77], [0.01, 6.2, 28.59], [-2.19, 1.58, 29.05], [-5.21, 8.84, 48.8], [-7.93, 5.85, 48.86], [-6.5, 7.28, 48.21], [-4.65, 10.52, 48.14], [2.33, 5.11, 47.73], [-1.05, 2.76, 47.61], [-3.71, 10.22, 46.53], [1.4, 2.04, 46.53], [-0.54, 2.31, 45.9], [1.59, 5.45, 45.89], [3.46, 6.56, 45.69], [-0.22, 4.49, 45.67], [-6.41, 6.01, 44.9], [2.78, 3.96, 44.89], [-3.97, 11.23, 44.64], [-6.09, 8.21, 44.7], [0.6, 2.28, 44.12], [1.22, 6.37, 44.0], [-5.44, 7.81, 42.97], [3.82, 5.79, 42.86], [1.89, 5.93, 42.3], [-0.25, 2.93, 42.33], [1.59, 4.08, 42.11], [-2.1, 2.02, 42.09], [-3.96, 9.64, 41.28], [0.95, 1.49, 41.26], [-5.82, 8.74, 41.04], [-7.96, 5.73, 41.08], [3.02, 5.87, 40.51], [-0.62, 3.85, 40.41], [-7.3, 5.29, 39.36], [1.97, 3.28, 39.25], [0.04, 3.41, 38.69], [2.2, 6.5, 38.72], [-0.26, 1.57, 38.5], [0.35, 5.59, 38.48], [-5.81, 7.12, 37.67], [3.41, 5.06, 37.65], [-7.67, 6.22, 37.43], [-5.5, 9.31, 37.47], [1.17, 3.36, 36.9], [1.83, 7.42, 36.8], [-4.87, 8.89, 35.72], [0.1, 0.8, 35.67], [2.51, 6.95, 35.1], [0.33, 3.99, 35.16], [2.18, 5.13, 34.93], [-1.53, 3.09, 34.87], [-3.37, 10.73, 34.07], [1.47, 2.64, 33.95], [-5.21, 9.83, 33.77], [-7.38, 6.84, 33.84], [-0.7, 0.76, 33.32], [-0.08, 4.93, 33.28], [-6.77, 6.44, 32.17], [2.57, 4.26, 32.0], [0.73, 4.12, 31.77], [-1.76, 1.73, 31.86], [-0.03, 2.48, 31.39], [0.31, 5.22, 30.41], [-0.91, 5.79, 48.8], [-3.62, 2.8, 48.86], [-2.2, 4.23, 48.21], [-0.35, 7.48, 48.14], [-1.98, 8.16, 47.73], [-5.36, 5.8, 47.61], [0.6, 7.18, 46.53], [-2.9, 5.08, 46.53], [-4.84, 5.35, 45.9], [-2.72, 8.49, 45.89], [-0.85, 9.6, 45.69], [-4.53, 7.54, 45.67], [-2.11, 2.96, 44.9], [-1.53, 7.01, 44.89], [0.33, 8.19, 44.64], [-1.79, 5.16, 44.7], [-3.71, 5.33, 44.12], [-3.08, 9.41, 44.0], [-1.14, 4.77, 42.97], [-0.48, 8.84, 42.86], [-2.42, 8.97, 42.3], [-4.56, 5.97, 42.33], [-2.71, 7.13, 42.11], [-6.41, 5.06, 42.09], [0.34, 6.6, 41.28], [-3.35, 4.54, 41.26], [-1.51, 5.69, 41.04], [-3.65, 2.69, 41.08], [-1.28, 8.92, 40.51], [-4.93, 6.89, 40.41], [-2.99, 2.25, 39.36], [-2.33, 6.32, 39.25], [-4.27, 6.46, 38.69], [-2.1, 9.54, 38.72], [-4.57, 4.61, 38.5], [-3.95, 8.64, 38.48], [-1.51, 4.08, 37.67], [-0.9, 8.11, 37.65], [-3.36, 3.18, 37.43], [-1.2, 6.26, 37.47], [-3.13, 6.4, 36.9], [-2.47, 10.47, 36.8], [-0.5, 5.85, 35.75], [-4.18, 3.76, 35.63], [-1.84, 10.08, 35.07], [-3.96, 7.11, 35.11], [-2.09, 8.23, 34.87], [-5.82, 6.2, 34.87], [1.08, 7.58, 33.8], [-2.76, 5.7, 34.07], [-0.84, 6.76, 33.89], [-3.03, 3.87, 33.9], [-4.98, 4.05, 33.29], [-4.25, 8.07, 33.12], [-2.56, 3.5, 32.16], [-1.57, 7.28, 32.09], [-3.18, 7.86, 31.54], [-5.66, 4.93, 31.64], [-4.2, 6.2, 30.87], [-2.8, 9.65, 31.17]], "relaxed_positions_A": [[-4.3, 6.52, 7.87], [-2.15, 7.81, 7.14], [-2.14, 9.12, 9.45], [-4.3, 10.64, 9.57], [-4.3, 6.11, 11.72], [-2.15, 7.64, 11.66], [-2.15, 9.13, 13.84], [-4.3, 10.65, 13.84], [-4.3, 6.09, 15.99], [-2.15, 7.61, 15.99], [-2.15, 9.13, 18.14], [-4.3, 4.57, 18.14], [-4.3, 6.09, 20.3], [-2.15, 7.61, 20.3], [-2.15, 9.13, 22.45], [-4.3, 10.65, 22.45], [-4.29, 6.07, 24.6], [-2.16, 7.63, 24.6], [-2.16, 9.15, 26.75], [-4.32, 10.65, 26.71], [-4.35, 6.43, 28.61], [-2.11, 7.69, 28.89], [0.0, 0.43, 7.87], [-6.45, 7.81, 7.14], [-6.45, 9.12, 9.45], [0.01, 4.55, 9.57], [0.0, 0.02, 11.72], [-6.45, 7.64, 11.66], [-6.46, 9.13, 13.84], [0.0, 4.57, 13.84], [-4.3, 12.18, 15.99], [-6.46, 7.61, 15.99], [2.15, 3.04, 18.14], [-4.3, 10.65, 18.14], [0.0, 0.0, 20.3], [-6.46, 7.61, 20.3], [2.15, 3.04, 22.45], [0.0, 4.57, 22.45], [-0.01, 0.03, 24.57], [-6.44, 7.61, 24.59], [-6.46, 9.08, 26.78], [0.02, 4.53, 26.64], [0.07, 0.39, 28.47], [-6.47, 7.88, 29.11], [0.0, 6.52, 7.87], [-2.15, 1.72, 7.14], [-2.14, 3.03, 9.45], [-4.3, 4.55, 9.57], [0.0, 6.11, 11.72], [-2.15, 1.55, 11.66], [-2.15, 3.04, 13.84], [-4.3, 4.57, 13.84], [0.0, 6.09, 15.99], [2.15, 7.61, 15.99], [-2.15, 3.04, 18.14], [0.0, 4.57, 18.14], [0.0, 6.09, 20.3], [2.15, 7.61, 20.3], [-2.15, 3.04, 22.45], [-4.3, 4.57, 22.45], [0.0, 6.12, 24.56], [-2.16, 1.56, 24.64], [-2.14, 3.07, 26.84], [-4.32, 4.56, 26.78], [0.02, 6.23, 28.6], [-2.17, 1.6, 29.05], [-5.23, 8.83, 48.83], [-7.94, 5.84, 48.89], [-6.52, 7.26, 48.24], [-4.66, 10.51, 48.17], [2.31, 5.1, 47.76], [-1.07, 2.75, 47.64], [-3.72, 10.21, 46.56], [1.39, 2.03, 46.56], [-0.55, 2.3, 45.92], [1.57, 5.44, 45.92], [3.44, 6.54, 45.72], [-0.24, 4.48, 45.7], [-6.42, 5.99, 44.93], [2.76, 3.95, 44.92], [-3.99, 11.22, 44.67], [-6.11, 8.19, 44.73], [0.58, 2.27, 44.15], [1.21, 6.36, 44.03], [-5.46, 7.8, 42.99], [3.81, 5.78, 42.89], [1.87, 5.92, 42.33], [-0.26, 2.92, 42.36], [1.58, 4.07, 42.14], [-2.12, 2.01, 42.12], [-3.98, 9.63, 41.31], [0.94, 1.48, 41.29], [-5.83, 8.73, 41.07], [-7.97, 5.72, 41.1], [3.01, 5.86, 40.54], [-0.64, 3.84, 40.44], [-7.31, 5.28, 39.38], [1.96, 3.26, 39.28], [0.02, 3.4, 38.72], [2.19, 6.49, 38.75], [-0.28, 1.56, 38.53], [0.34, 5.58, 38.5], [-5.83, 7.11, 37.7], [3.39, 5.05, 37.68], [-7.68, 6.21, 37.46], [-5.52, 9.29, 37.49], [1.16, 3.34, 36.93], [1.82, 7.41, 36.83], [-4.88, 8.88, 35.75], [0.09, 0.79, 35.7], [2.5, 6.95, 35.12], [0.33, 3.98, 35.17], [2.18, 5.13, 34.95], [-1.52, 3.09, 34.9], [-3.38, 10.73, 34.12], [1.47, 2.64, 33.97], [-5.21, 9.82, 33.79], [-7.38, 6.83, 33.86], [-0.71, 0.78, 33.34], [-0.07, 4.93, 33.3], [-6.75, 6.39, 32.21], [2.58, 4.3, 32.04], [0.75, 4.15, 31.78], [-1.73, 1.73, 31.82], [-0.02, 2.5, 31.38], [0.34, 5.28, 30.45], [-0.92, 5.78, 48.83], [-3.64, 2.79, 48.89], [-2.21, 4.22, 48.24], [-0.36, 7.47, 48.17], [-1.99, 8.15, 47.76], [-5.37, 5.79, 47.64], [0.58, 7.17, 46.56], [-2.92, 5.07, 46.56], [-4.86, 5.34, 45.92], [-2.73, 8.48, 45.92], [-0.86, 9.59, 45.72], [-4.54, 7.52, 45.7], [-2.12, 2.95, 44.93], [-1.54, 6.99, 44.92], [0.32, 8.18, 44.67], [-1.8, 5.15, 44.73], [-3.72, 5.32, 44.15], [-3.1, 9.4, 44.03], [-1.15, 4.76, 42.99], [-0.5, 8.83, 42.89], [-2.43, 8.96, 42.33], [-4.57, 5.96, 42.36], [-2.73, 7.12, 42.14], [-6.42, 5.05, 42.12], [0.33, 6.59, 41.31], [-3.36, 4.53, 41.29], [-1.53, 5.68, 41.07], [-3.67, 2.68, 41.1], [-1.3, 8.91, 40.54], [-4.94, 6.88, 40.44], [-3.01, 2.24, 39.38], [-2.35, 6.31, 39.28], [-4.28, 6.45, 38.72], [-2.12, 9.53, 38.75], [-4.58, 4.6, 38.53], [-3.97, 8.62, 38.5], [-1.52, 4.07, 37.7], [-0.91, 8.1, 37.68], [-3.38, 3.16, 37.46], [-1.21, 6.25, 37.49], [-3.15, 6.39, 36.93], [-2.49, 10.45, 36.83], [-0.51, 5.84, 35.79], [-4.2, 3.76, 35.67], [-1.84, 10.08, 35.09], [-3.97, 7.1, 35.12], [-2.1, 8.23, 34.9], [-5.83, 6.19, 34.91], [1.04, 7.6, 33.89], [-2.76, 5.68, 34.11], [-0.86, 6.75, 33.92], [-3.05, 3.85, 33.93], [-4.99, 4.06, 33.31], [-4.26, 8.06, 33.15], [-2.57, 3.47, 32.18], [-1.59, 7.28, 32.13], [-3.19, 7.84, 31.56], [-5.64, 4.91, 31.62], [-4.2, 6.2, 30.88], [-2.81, 9.64, 31.2]], "largest_force_eV_per_A": 0.059}, "notes_on_the_results": {"known_limit": "The crystals have begun to react or mix, which the values include, where atoms have lost at least half of their shortest bonds to their own crystal and are bonded to the other: 1 O of ScNbO₄ (from Sc to In). Our DFT code often warns that a k-mesh, which is shifted off Γ, lacks the crystal's symmetry. For 107 bulk crystals with that warning, the HSE06 gaps were within 0.1 eV of VASP's. Its effect on the slabs is untested.", "warnings": ["r²SCAN all but closes InAs's gap, so its edges are less sure.", "The interface has rearranged, moving an atom of O in ScNbO₄ by 1.7 Å. The work includes that, and another search could end elsewhere."]}, "run_times": ["structure search with the learned potential PET-MAD and D3 (186 atoms): 351 s on 16 vCPUs (AMD EPYC).", "r²SCAN+rVV10 potentials and edges of a bulk crystal in our DFT code, 2 runs (2 to 12 atoms): 4 to 5 s each on 16 vCPUs (AMD EPYC).", "HSE06 band edges of a bulk crystal in our DFT code, 2 runs (2 to 12 atoms): 6 to 7 s each on 16 vCPUs (AMD EPYC).", "r²SCAN+rVV10 relaxation of a slab in our DFT code, 3 runs (66 to 186 atoms): 62 to 1,352 s each on 16 vCPUs (AMD EPYC, Intel Xeon).", "r²SCAN+rVV10 single point of a slab in our DFT code, 3 runs (66 to 186 atoms): 59 to 384 s each on 16 vCPUs (AMD EPYC)."]}